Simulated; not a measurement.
{"formula": "Y7Ni2Zn", "space_group": "P4/mbm", "property": "magnetic ground state among collinear orders", "method": {"name": "r²SCAN", "program": "dft", "known_error": "On metals with no moment on V to Ni or in an f shell in our tests, it told rightly whether a magnet has a net moment or is an antiferromagnet in 4 of 7, gave moments to 7 of 18 that have no magnetic order, and made weak magnets' moments several times too large. Its competing phases and elements may have used any of our builds. Put on one zero, their energies agreed within 0.13 meV per atom in nine of ten, but about one magnetic run in fifty ended in another state."}, "notes": ["The moments are spins alone, and a site's is that within a sphere whose radius is about 0.4 of its atom's shortest bond.", "A label such as Y2 counts that element's sites, in the structure's order.", "The polarisation is averaged over about 0.1 eV."], "caution": "Some of these results are doubtful; see the notes after them.", "values": {"magnetic_order": "ferromagnetic", "kind_of_order_is_decided_in_this_method": false, "net_moment_μB_per_formula_unit": 0.73, "magnetisation_T": 0.033, "site_moments_μB": {"Y2": 0.04, "Y3": 0.04}, "spin_polarisation_at_fermi_level_percent": 10, "list_of_orders": [{"order": "parallel spins", "energy_meV_per_magnetic_atom": -1.1}, {"order": "no moments", "energy_meV_per_magnetic_atom": 0}]}, "structure": {"cell": {"a": 11.915, "c": 3.617}, "sites": [["Y", "2c", 0, 0.5, 0.5], ["Y", "4g", 0.1844, 0.6844, 0], ["Y", "8j", 0.059, 0.2054, 0.5], ["Ni", "4g", 0.3661, 0.8661, 0], ["Zn", "2a", 0, 0, 0]], "relaxed_in": "r²SCAN", "starting_structure": "a guess, made by putting other elements into another crystal's structure, and relaxing or resizing it with learned potentials"}, "ground_state": {"method": "r²SCAN", "program": "dft", "energy_above_hull_meV_per_atom": 17}, "notes_on_the_results": {"notes": ["By their coarse meshes of k-points, the list's energies can be several meV off.", "The magnetic order is undecided, since the lowest states are too close to rank with confidence. One of them has no moments, and the values are for another. DFT often gives a metal weak moments that the real one lacks, so this one's may not be real.", "No state is clearly lower than this one, of those found from ten collinear starts. The list's distances and energies, per magnetic atom, are from rougher runs with fewer k-points, on the structure relaxed from parallel spins. With the full k-points, and relaxed only where that promised a gain, the best other state lies 1.0 meV per magnetic atom higher. One rougher run, whose opposed spins are slight within the atomic spheres, ended level with parallel spins, and isn't counted among the other states. The atoms that count as magnetic here are 6/7 of the Y."]}}